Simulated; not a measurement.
{"series": "Thermal ALD from NiCl2 and SiCl4 and then H2", "what_changes": "the film or its face", "about": "These values are gathered from the members' own records, and the series may have further members that aren't given here. A pair of members is compared in the methods that have both. The methods disagree on it if two put it in opposite orders, each by more than any stated margin, and it's otherwise too close to tell if one is within that margin. Signs are counted likewise. A percentage is null where the mean size is within the margin. Agreement between methods doesn't show that they're right.", "quantities": [{"quantity": "the lowest temperature at which the precursor by itself goes on depositing its metal, or a carbide, nitride, oxide or phosphide of it, in K", "methods_and_checks": ["Our own mean-field simulations of thermal ALD on one face of the film, every 25 °C from 50 to 650 °C, with rate constants from plane-wave DFT: rev-vdW-DF2's structures and vibrations, and each functional's single points. Doses are 10 Pa of the precursor for 2 s and 100 Pa of each co-reactant for 10 s. optB88-vdW is close kin to rev-vdW-DF2, and RPBE has no dispersion, which can give a molecule a false barrier to landing. The model has only the film's own surface and buries free carbon only where a quantity says so, so it can miss the decomposition that ends a real window. It assumes that by-products never return, so that an uphill cycle can run, that a dose of Si or B limits itself, and that just one layer of a compound film can react in a cycle, and mixes freely. It also assumes that H and a co-reactant's own species don't crowd the precursor's, though in DFT's layers they do. Many windows rest on that, so a note gives rev-vdW-DF2's value with shared crowding where it differs. Each cycle has its own list of steps, whose choice can change a carbon-bearing precursor's growth hundreds of times, and decide whether there is any. A full layer can jam, since a step's products need their whole size in it, which can give a false lack of growth. Growth can be very sensitive to those sizes: making one residue 7% smaller cut one cycle's a hundredfold, and giving fragments that differ only in H their own sizes, in place of one, moved some onsets by over 200 K, in several functionals alike. Growth counts as the film's where it's near its composition, the precursor doesn't go on depositing with its residues, and no one foreign solid stays favoured, with over one atom a nm² of its foreign elements on the face, through all the doses (in unlimited growth, the precursor's) of the last cycle, or of most of the last ones where they swing. One usually is after some dose, so a real film may be impure. Growth doesn't count as self-limited where a longer dose of the precursor, or of a co-reactant with Al or Zn, was found to raise the deposit steeply, to several layers. All four functionals put every checked deposition from a halide, a carbonyl or RuO4 too far uphill, by about half of its enthalpy's mean size, so a lack of growth, or etching, may be false even where they agree. This model missed our pass mark against published processes (70% of each outcome right, and temperatures within 50 K, better than guessing their median and 75% in order). So did an earlier version, whose cases guided its changes. It ran at its own doses, on flat faces, and is fitted to no case, but wasn't built blind to any. Growth counted, self-limited or not, at any temperature that the paper tried, unless one foreign solid stayed favoured. The figures are rev-vdW-DF2's. Its new cases are too few for a pass. Of 6 processes that grew the metal, it grew it in 3, but all of those are just old cases with one more dose. In 6 that grew an oxide or a nitride, it grew no metal, but nothing else either. For 7 precursors, its temperatures of decomposition were a mean 219 K from the published ones (42% of the absolute temperature; +162 K with its sign), or 120 K (23%; +40 K) if their carbon can become graphite, against 85 K for guessing their median. Many of the published ones are only upper bounds, and one is disputed. On the old cases, which are no test of the changes, it grew the metal in 19 of the 24 that did (RPBE in 4, and rev-vdW-DF2 in 2 if every adsorbate crowds every other), and wrongly in 3 of the 11 that didn't. It was off by 78 K (16%; +58 K) in 18 lowest reported temperatures of growth, against 47 K for guessing, and by 267 K (50%; +255 K) in 8 of decomposition, or 126 K (24%; +37 K) with graphite, against 86 K. Temperatures outside 50 to 650 °C count as those ends, and without graphite 9 of the 15 precursors didn't decompose below 650 °C. Most of the processes that grew the metal burn the ligands of Ru, Rh or Ir, and none confirms the model's growth from a chloride, or of a silicide or an aluminide. The model also missed our pass mark on published processes for Co, Cu, Ni, Pt, W and four nitrides, with no silicide or aluminide among them. They were listed beforehand, but the model was then changed after runs on closely related cycles, and a few weren't calculated. In rev-vdW-DF2 it grew the metal in 13 of 15 that did (7 if every adsorbate crowds every other, and 4 in RPBE), though two of those were only a Cu precursor's own decomposition. The count stayed at 13 until more of nitrogen's steps were added, which made it 14, but that came after these results had been seen, so the gain is no test. It grew the metal in just 2 of 12 more that had been set aside as poorer tests. It grew a conducting nitride in 2 of 10 that did, and only from 450 °C. Of 28 that gave an oxide, another nitride or nothing, it wrongly grew the conductor in 11 (4 with that crowding), and nothing in 14. With O₂ or O₃ as the only co-reactant, all 12 processes of Co, Cu, Ni and W really gave oxides, but it gave the metal in 7. It was off by a mean 122 K (23% of the absolute temperature; +89 K with its sign) in 11 lowest reported temperatures of growth, most of all on the nitrides, against 79 K for guessing their median. In 11 temperatures of decomposition, many only bounds and none on Cu or Ni, it was off by 264 K (51%; +264 K), or 135 K (26%; +84 K) with graphite, against 66 K. Those figures count as 650 °C the 2 that didn't grow below that, and the 7 that didn't decompose (1 with graphite)."], "members": [{"member": "NiSi(010)", "note": "For this halide the functionals may err downhill. rev-vdW-DF2's enthalpy of NiCl2(g) → Ni(s) + Cl2(g) at 25 °C is 0.29 eV, 63% under CCSD(T)'s 0.78 (which uses the metal's measured sublimation), and optB88-vdW's is near it. So their growth, above all by the precursor alone, may be false or begin too cold. Any metal from the precursor by itself grows at this compound face's rates, though it would soon cover the face, so such growth may be false. In rev-vdW-DF2 NiCl2's dose is over 10,000 times its vapour pressure at 50 to 275 °C, so it would probably just condense there. The model doesn't let it, so any growth there may be false. Near or below the simulated amounts of Ni*, DFT's layers rebuild the face or react, so their saturation is unsure, and a real face may go on reacting.", "rev-vdW-DF2": 448.0, "r²SCAN+rVV10": 923.0, "optB88-vdW": 498.0, "RPBE": 898.0}, {"member": "NiSi(111)", "note": "For this halide the functionals may err downhill. rev-vdW-DF2's enthalpy of NiCl2(g) → Ni(s) + Cl2(g) at 25 °C is 0.29 eV, 63% under CCSD(T)'s 0.78 (which uses the metal's measured sublimation), and optB88-vdW's is near it. So their growth, above all by the precursor alone, may be false or begin too cold. Any metal from the precursor by itself grows at this compound face's rates, though it would soon cover the face, so such growth may be false. In rev-vdW-DF2 NiCl2's dose is over 10,000 times its vapour pressure at 50 to 275 °C, so it would probably just condense there. The model doesn't let it, so any growth there may be false.", "rev-vdW-DF2": 473.0, "r²SCAN+rVV10": 923.0, "optB88-vdW": 498.0, "RPBE": 923.0}, {"member": "NiSi₂(111)", "note": "For this halide the functionals may err downhill. rev-vdW-DF2's enthalpy of NiCl2(g) → Ni(s) + Cl2(g) at 25 °C is 0.29 eV, 63% under CCSD(T)'s 0.78 (which uses the metal's measured sublimation), and optB88-vdW's is near it. So their growth, above all by the precursor alone, may be false or begin too cold. Any metal from the precursor by itself grows at this compound face's rates, though it would soon cover the face, so such growth may be false. In rev-vdW-DF2 NiCl2's dose is over 10,000 times its vapour pressure at 50 to 275 °C, so it would probably just condense there. The model doesn't let it, so any growth there may be false. Near or below the simulated amounts of Ni* and Cl*, DFT's layers rebuild the face or react, so their saturation is unsure, and a real face may go on reacting.", "r²SCAN+rVV10": 923.0, "RPBE": 898.0}, {"member": "δ-Ni₂Si(100)", "note": "For this halide the functionals may err downhill. rev-vdW-DF2's enthalpy of NiCl2(g) → Ni(s) + Cl2(g) at 25 °C is 0.29 eV, 63% under CCSD(T)'s 0.78 (which uses the metal's measured sublimation), and optB88-vdW's is near it. So their growth, above all by the precursor alone, may be false or begin too cold. Any metal from the precursor by itself grows at this compound face's rates, though it would soon cover the face, so such growth may be false. In rev-vdW-DF2 NiCl2's dose is over 10,000 times its vapour pressure at 50 to 275 °C, so it would probably just condense there. The model doesn't let it, so any growth there may be false.", "rev-vdW-DF2": 448.0, "r²SCAN+rVV10": 923.0, "optB88-vdW": 498.0, "RPBE": 898.0}]}, {"quantity": "the width of the film's window of self-limited growth up to 400 °C, in K (25 for each temperature in it)", "methods_and_checks": ["Our own mean-field simulations of thermal ALD on one face of the film, every 25 °C from 50 to 650 °C, with rate constants from plane-wave DFT: rev-vdW-DF2's structures and vibrations, and each functional's single points. Doses are 10 Pa of the precursor for 2 s and 100 Pa of each co-reactant for 10 s. optB88-vdW is close kin to rev-vdW-DF2, and RPBE has no dispersion, which can give a molecule a false barrier to landing. The model has only the film's own surface and buries free carbon only where a quantity says so, so it can miss the decomposition that ends a real window. It assumes that by-products never return, so that an uphill cycle can run, that a dose of Si or B limits itself, and that just one layer of a compound film can react in a cycle, and mixes freely. It also assumes that H and a co-reactant's own species don't crowd the precursor's, though in DFT's layers they do. Many windows rest on that, so a note gives rev-vdW-DF2's value with shared crowding where it differs. Each cycle has its own list of steps, whose choice can change a carbon-bearing precursor's growth hundreds of times, and decide whether there is any. A full layer can jam, since a step's products need their whole size in it, which can give a false lack of growth. Growth can be very sensitive to those sizes: making one residue 7% smaller cut one cycle's a hundredfold, and giving fragments that differ only in H their own sizes, in place of one, moved some onsets by over 200 K, in several functionals alike. Growth counts as the film's where it's near its composition, the precursor doesn't go on depositing with its residues, and no one foreign solid stays favoured, with over one atom a nm² of its foreign elements on the face, through all the doses (in unlimited growth, the precursor's) of the last cycle, or of most of the last ones where they swing. One usually is after some dose, so a real film may be impure. Growth doesn't count as self-limited where a longer dose of the precursor, or of a co-reactant with Al or Zn, was found to raise the deposit steeply, to several layers. All four functionals put every checked deposition from a halide, a carbonyl or RuO4 too far uphill, by about half of its enthalpy's mean size, so a lack of growth, or etching, may be false even where they agree. This model missed our pass mark against published processes (70% of each outcome right, and temperatures within 50 K, better than guessing their median and 75% in order). So did an earlier version, whose cases guided its changes. It ran at its own doses, on flat faces, and is fitted to no case, but wasn't built blind to any. Growth counted, self-limited or not, at any temperature that the paper tried, unless one foreign solid stayed favoured. The figures are rev-vdW-DF2's. Its new cases are too few for a pass. Of 6 processes that grew the metal, it grew it in 3, but all of those are just old cases with one more dose. In 6 that grew an oxide or a nitride, it grew no metal, but nothing else either. For 7 precursors, its temperatures of decomposition were a mean 219 K from the published ones (42% of the absolute temperature; +162 K with its sign), or 120 K (23%; +40 K) if their carbon can become graphite, against 85 K for guessing their median. Many of the published ones are only upper bounds, and one is disputed. On the old cases, which are no test of the changes, it grew the metal in 19 of the 24 that did (RPBE in 4, and rev-vdW-DF2 in 2 if every adsorbate crowds every other), and wrongly in 3 of the 11 that didn't. It was off by 78 K (16%; +58 K) in 18 lowest reported temperatures of growth, against 47 K for guessing, and by 267 K (50%; +255 K) in 8 of decomposition, or 126 K (24%; +37 K) with graphite, against 86 K. Temperatures outside 50 to 650 °C count as those ends, and without graphite 9 of the 15 precursors didn't decompose below 650 °C. Most of the processes that grew the metal burn the ligands of Ru, Rh or Ir, and none confirms the model's growth from a chloride, or of a silicide or an aluminide. The model also missed our pass mark on published processes for Co, Cu, Ni, Pt, W and four nitrides, with no silicide or aluminide among them. They were listed beforehand, but the model was then changed after runs on closely related cycles, and a few weren't calculated. In rev-vdW-DF2 it grew the metal in 13 of 15 that did (7 if every adsorbate crowds every other, and 4 in RPBE), though two of those were only a Cu precursor's own decomposition. The count stayed at 13 until more of nitrogen's steps were added, which made it 14, but that came after these results had been seen, so the gain is no test. It grew the metal in just 2 of 12 more that had been set aside as poorer tests. It grew a conducting nitride in 2 of 10 that did, and only from 450 °C. Of 28 that gave an oxide, another nitride or nothing, it wrongly grew the conductor in 11 (4 with that crowding), and nothing in 14. With O₂ or O₃ as the only co-reactant, all 12 processes of Co, Cu, Ni and W really gave oxides, but it gave the metal in 7. It was off by a mean 122 K (23% of the absolute temperature; +89 K with its sign) in 11 lowest reported temperatures of growth, most of all on the nitrides, against 79 K for guessing their median. In 11 temperatures of decomposition, many only bounds and none on Cu or Ni, it was off by 264 K (51%; +264 K), or 135 K (26%; +84 K) with graphite, against 66 K. Those figures count as 650 °C the 2 that didn't grow below that, and the 7 that didn't decompose (1 with graphite)."], "members": [{"member": "NiSi(010)", "note": "For this halide the functionals may err downhill. rev-vdW-DF2's enthalpy of NiCl2(g) → Ni(s) + Cl2(g) at 25 °C is 0.29 eV, 63% under CCSD(T)'s 0.78 (which uses the metal's measured sublimation), and optB88-vdW's is near it. So their growth, above all by the precursor alone, may be false or begin too cold. Any metal from the precursor by itself grows at this compound face's rates, though it would soon cover the face, so such growth may be false. In rev-vdW-DF2 NiCl2's dose is over 10,000 times its vapour pressure at 50 to 275 °C, so it would probably just condense there. The model doesn't let it, so any growth there may be false. Near or below the simulated amounts of Ni*, DFT's layers rebuild the face or react, so their saturation is unsure, and a real face may go on reacting.", "rev-vdW-DF2": 0.0, "r²SCAN+rVV10": 0.0, "optB88-vdW": 0.0, "RPBE": 0.0}, {"member": "NiSi(111)", "note": "For this halide the functionals may err downhill. rev-vdW-DF2's enthalpy of NiCl2(g) → Ni(s) + Cl2(g) at 25 °C is 0.29 eV, 63% under CCSD(T)'s 0.78 (which uses the metal's measured sublimation), and optB88-vdW's is near it. So their growth, above all by the precursor alone, may be false or begin too cold. Any metal from the precursor by itself grows at this compound face's rates, though it would soon cover the face, so such growth may be false. In rev-vdW-DF2 NiCl2's dose is over 10,000 times its vapour pressure at 50 to 275 °C, so it would probably just condense there. The model doesn't let it, so any growth there may be false. ", "rev-vdW-DF2": 0.0, "r²SCAN+rVV10": 0.0, "optB88-vdW": 0.0, "RPBE": 0.0}, {"member": "NiSi₂(111)", "note": "For this halide the functionals may err downhill. rev-vdW-DF2's enthalpy of NiCl2(g) → Ni(s) + Cl2(g) at 25 °C is 0.29 eV, 63% under CCSD(T)'s 0.78 (which uses the metal's measured sublimation), and optB88-vdW's is near it. So their growth, above all by the precursor alone, may be false or begin too cold. Any metal from the precursor by itself grows at this compound face's rates, though it would soon cover the face, so such growth may be false. In rev-vdW-DF2 NiCl2's dose is over 10,000 times its vapour pressure at 50 to 275 °C, so it would probably just condense there. The model doesn't let it, so any growth there may be false. Near or below the simulated amounts of Ni* and Cl*, DFT's layers rebuild the face or react, so their saturation is unsure, and a real face may go on reacting.", "rev-vdW-DF2": 0.0, "r²SCAN+rVV10": 0.0, "optB88-vdW": 0.0, "RPBE": 0.0}, {"member": "δ-Ni₂Si(100)", "note": "With shared crowding, 0 K. The model keeps such atoms on top, for another dose to remove, so a real film may be less pure, or that solid. For this halide the functionals may err downhill. rev-vdW-DF2's enthalpy of NiCl2(g) → Ni(s) + Cl2(g) at 25 °C is 0.29 eV, 63% under CCSD(T)'s 0.78 (which uses the metal's measured sublimation), and optB88-vdW's is near it. So their growth, above all by the precursor alone, may be false or begin too cold. Any metal from the precursor by itself grows at this compound face's rates, though it would soon cover the face, so such growth may be false. In rev-vdW-DF2 NiCl2's dose is over 10,000 times its vapour pressure at 50 to 275 °C, so it would probably just condense there. The model doesn't let it, so any growth there may be false. It counts as the film because the whole deposit is within 9 at.% of its composition.", "rev-vdW-DF2": 50.0, "RPBE": 0.0}]}]}